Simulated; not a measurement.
{"property": "local vibrational modes of a defect", "host": "wurtzite AlN", "formula": "AlN", "defect": "C on a site of N paired with a vacancy of N", "symbol": "C_N–v_N", "charge": "+3", "space_group_of_the_host": "P6_3mc", "series": ["Local modes of C on a site of N paired with another defect, in wurtzite AlN", "Local modes of C_N–v_N in wurtzite AlN, by charge", "Local modes of C_N–v_N(+3) across hosts"], "method": "Every value is calculated by DFT, and not measured, in the plane-wave PAW program VASP 6.6.1, and is in the meta-GGA r²SCAN unless it's under another method's name. The cell has 72 sites, on the lattice of r²SCAN in our DFT code, with one mean-value k-point, a cutoff of 500 eV and the PAW files Al, C_GW_new and N_GW_new. Its charge has a uniform background, and its forces no correction for that. Each run began with a rough one in PBEsol, from neutral atoms, whose mismatch in charge can set off a BRMIX warning there. The form and spin that it starts from were the lowest at this charge in HSE06, in a search of many sites, shapes and spins in our DFT code, on an earlier build, in which this charge is stable for some Fermi levels. That leaves out states whose carrier spreads into the host's bands. Such a search misses a lower form in about 4% of cases. r²SCAN relaxed that start, and moved the light atom (C#1) by ±0.02 Å along three axes. The other force constants began as the perfect supercell's in r²SCAN, with guessed springs for new bonds. Those that a local mode needs were then calculated, by further moves along it, until at least 95% of it lay along calculated moves. That analysis is by our own code. To compare methods, the screened hybrid HSE06 and the GGAs PBEsol and RPBE were each set to relax the defect in that cell, and to move one light atom there along its stiffest axis. All keep that one lattice. Each method's own would change its values. There is no dispersion term, spin–orbit coupling, temperature or zero-point expansion of the lattice.", "lab_check": "For modes of heavier atoms, r²SCAN passed a check against 45 measured lines in semiconductors, with none in an oxide. It found no mode for one. Its harmonic values of the rest were 2.0% off on average and 9% at worst, and its changes between defects in one host were 8% off, with the right sign in 269 of the 270 that were over 3%. HSE06 was about 2% off, and PBEsol and RPBE 3 to 4% too low. Over both H and heavier atoms, 45 isotope shifts were 4.6% off. Most of the measured lines were read in abstracts, reviews and tables, and no mode in a gap of the host's bands was among them.", "known_error": "In 95 defects in oxides, nitrides and other crystals with wide gaps, a cell of about twice this size changed local modes by 0.5% on average and 2.6% at most, but for one that relaxed otherwise. A 2×2×2 k-mesh changed those of about 120 defects by 0.2% on average and 3% at most. Harder PAW files at 950 eV changed 115 defects' modes by 0.5% on average and 7% at most. Moving every atom changed three defects' by at most 0.2%. A mode near a band's edge can count as local in one cell and not in another, and one can be missed if it's weakly localised, above all in a gap, or if it lies mostly on a displaced neighbour. Under 1,000 cm⁻¹ HSE06's values, which come from its forces, are now and then rough. ", "definitions": "A local mode here lies outside the perfect crystal's phonon bands (over 1% above their top, or in a gap and 2.5% clear of them), and has at least 30% of its kinetic energy on the light atoms and their neighbours. The defect's other atoms may have modes of their own, which are given apart, and only where they were calculated and lie over 2% above the bands. The point group is that of the atoms within about 3 Å of the defect, to 0.05 Å. Modes that it makes degenerate are given as one, at their mean, since the cell's shape and its k-points can split them, and can lower the point group too. Wavenumbers are harmonic unless they're called anharmonic, and are for each element's commonest isotope. Whether a mode shows in infrared absorption or Raman scattering isn't calculated. A light atom's force constants and own wavenumbers are with every other atom held, along its three principal axes, and aren't lines of a spectrum. Its quartiles are those of the wavenumbers among which its kinetic energy along that axis is shared once all atoms move. Inside the host's bands these are rough, since they rest mostly on the perfect crystal's force constants, and are no sharp lines. A small v is a vacancy.", "notes": ["In the search this charge was stable over less than 0.15 eV of Fermi levels in HSE06 and not stable in r²SCAN, so it may not occur in equilibrium."], "structure_in_r²SCAN": {"shape": "One C lies on a 4-fold site of N, with 4 Al at 1.90 to 2.06 Å. A 4-fold site of N is empty, 2.95 Å from the C. Of the host's other atoms, these have drawn together: Al–N from 3.08 to 2.24 Å.", "point_group": "Cs", "atoms_Å": {"C#1": "0.000 0.000 0.000", "Al#2": "-0.404 -0.246 -1.836", "Al#3": "1.548 0.884 0.725", "Al#4": "-1.742 0.839 0.683", "Al#5": "-0.130 -1.941 0.674", "Al#6": "1.456 0.833 -5.008"}, "largest_force_left_eV/Å": 0.009}, "electrons_in_r²SCAN": {"net_spin_μB": 1, "moments_in_the_atoms'_spheres_μB": {"C#1": 0.37}, "least_gap_within_one_spin_at_the_k_point_eV": 1.18, "energies_of_other_net_spins_above_it_unrelaxed_eV": {"3 μB": 2.14}}, "top_of_the_host's_phonon_bands_in_r²SCAN": "898 cm⁻¹, from the force constants of a perfect cell of 160 sites. Those lack the long-range field of the longest longitudinal optical waves, which may lie higher, or in a gap. Without that field a gap among the optical bands can also close, and a mode in it then isn't listed.", "local_modes": "In r²SCAN none was found about C#1, whose motion is shared among the host's own modes, or only weakly localised.", "light_atoms_in_r²SCAN": [{"atom": "C#1", "neighbours_Å": {"Al#2": 1.896, "Al#3": 1.925, "Al#4": 2.051, "Al#5": 2.059}, "principal_axes": [{"axis": "-0.61 -0.35 -0.71", "force_constant_eV/Å²": 27.4, "own_wavenumber_cm⁻¹": 788, "quartiles_cm⁻¹": [800, 870, 890]}, {"axis": "-0.61 -0.37 0.70", "force_constant_eV/Å²": 14.2, "own_wavenumber_cm⁻¹": 567, "quartiles_cm⁻¹": [390, 620, 650]}, {"axis": "0.51 -0.86 -0.01", "force_constant_eV/Å²": 9.98, "own_wavenumber_cm⁻¹": 476, "quartiles_cm⁻¹": [440, 480, 490]}]}], "own_wavenumber_of_C#1_along_its_stiffest_axis": {"by_method_cm⁻¹": {"r²SCAN": 788, "HSE06": 790, "PBEsol": 769, "RPBE": 779}, "methods'_range_as_%_of_their_mean": 2.6}, "bonds_by_method_Å": {"mean from C#1 to Al#2 and Al#3": {"r²SCAN": 1.91, "HSE06": 1.911, "PBEsol": 1.911, "RPBE": 1.908}}, "host_crystal": {"primitive_cell_Å": ["3.1071 0.0000 0.0000", "-1.5536 2.6908 0.0000", "0.0000 0.0000 4.9789"], "supercell_matrices": {"72 sites": [[-3, -1, -1], [3, 1, -1], [0, -3, 1]]}}, "run_times": ["r²SCAN relaxation, force constants and local modes, in VASP, in the small cell (71 atoms): 2,216 s on 16 vCPUs (Intel Xeon).", "HSE06 relaxation and displacements, in VASP, in the small cell (71 atoms): 530 s on 32 vCPUs (Intel Xeon).", "PBEsol relaxation and displacements, in VASP, in the small cell (71 atoms): 305 s on 16 vCPUs (AMD EPYC).", "RPBE relaxation and displacements, in VASP, in the small cell (71 atoms): 296 s on 16 vCPUs (AMD EPYC).", "r²SCAN single point at another spin, in VASP, in the small cell (71 atoms): 132 s on 16 vCPUs (AMD EPYC)."]}